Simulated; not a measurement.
{"formula": "Ca9Al4", "space_group": "I4/m", "property": "Bader charges", "method": {"name": "r²SCAN, with Bader's analysis of the density", "program": "our DFT code", "known_error": "In our tests on over 100 crystals, our DFT code's and VASP's mean charges of an element differed by 0.01 e in the median, and by about 0.3 e at most, in perchlorates, where our DFT code's match a calculation with all the electrons."}, "notes": ["A Bader charge is not an oxidation state: in a salt it's usually smaller, and in an alloy it also counts how the atoms share the space.", "Our own script averages the atoms' charges, and gives any maximum of the density on a bond between two like atoms of a non-metal or metalloid to those atoms.", "Electrons between the atoms, as in an electride, count as an atom's unless the density has a maximum there."], "caution": "The crystal's structure or ground state is in some doubt; see the notes after the results.", "values": {"mean_charges_e": {"Ca": 1.21, "Al": -2.63}, "mean_basin_volumes_Å3": {"Ca": 18.5, "Al": 59.3}, "electrons_outside_the_atoms_per_formula_unit": 0.35}, "structure": {"cell": {"a": 12.413, "c": 5.323}, "sites": [["Ca", "2a", 0, 0, 0], ["Ca", "8h", 0.1129, 0.3793, 0], ["Ca", "8h", 0.3115, 0.6045, 0], ["Al", "8h", 0.0989, 0.7629, 0]], "relaxed_in": "r²SCAN", "starting_structure": "a guess, made by putting other elements into a structure that a learned potential had relaxed, and scaling its cell"}, "ground_state": {"method": "r²SCAN", "program": "our DFT code", "energy_above_hull_meV_per_atom": 37, "magnetic_order": "antiferromagnetic"}, "notes_on_the_results": {"notes": ["The density has maxima away from the nuclei, whose 0.35 electrons per formula unit belong to no atom.", "The remaining notes are on the crystal's structure and ground state.", "Only some starts reach its moments, and DFT often gives such a metal moments that the real one lacks, so this one's may not be real."]}, "run_times": {"this_property": ["Our DFT code, r²SCAN single point with Bader charges, 2 runs (26 atoms, 160 k-points, spin-polarised): 1.8 to 2.1 min each on 16 vCPUs (AMD EPYC)."]}}